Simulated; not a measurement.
{"subject": "a clean grain boundary", "material": "NiSi2 (fluorite)", "boundary": "Σ17 (410)[001] symmetric tilt boundary", "method": "Plane-wave PAW DFT in our DFT code, at 0 K, without vibrations or spin–orbit coupling. The cell is a periodic bicrystal of 114 atoms, with two equivalent boundaries about 13 Å apart. r²SCAN relaxed its atoms (to 0.01 eV/Å, from a shaken start in place of the program's test for saddles) and its third vector, with the other two held at r²SCAN's bulk lattice. The boundary's energy is the bicrystal's excess over the perfect crystal, on the same k-points in the plane. The work of separation is the energy to part one boundary into two faces in the same repeat, so it has no plastic work and no larger reconstruction. The faces are as the cut leaves them, and may keep part of the boundary. r²SCAN relaxed the faces on a coarser mesh, and their energy is on the bicrystal's. The values in PBEsol and RPBE are single points on r²SCAN's structures, scaled evenly to each method's own bulk volume. The bicrystal's mesh has 56 k-points, a Gaussian smearing of 0.15 eV is extrapolated to none, and the smooth cutoff's middle is 480 eV in r²SCAN, 450 eV in PBEsol and 450 eV in RPBE. The search for lower electronic states was on for these energies.", "search": "Potentials only proposed the structures. 2,336 trials, many with annealing, varied the grains' slide and the boundary's number of atoms, in repeats of up to 2 coincidence cells, at the crystal's own composition. Most ran on the learned potential NEP89, and the learned potential PET-MAD ranked the best. The first two searches, which were independent, ended on the same energy. r²SCAN relaxed 6 candidates, and this is the lowest that ended soundly, or the simplest within 0.003 J/m² plus 0.7% of it. The cut is the weakest that the potential found among 93 flat and wavy ones.", "lab_check": "Our energies of conducting compounds' boundaries have no lab check, as we found no usable measurement.", "our_tests": "These are of samples from all our crystals. Of 62 boundaries searched again, about three times as long and from other seeds, 4 fell by 3 to 5% in energy and no other by over 1%. In 30, grains 1.7 times as thick changed the energy by 1.3% on average (at most 6.5%), and the excess volume by 0.03 Å (10% of its mean). Relaxing 13 again, with no symmetry and the program's own tolerances and test for saddles, left 12 within 0.5%, while one grain of the other transformed. On six, VASP's r²SCAN was within 3% of our DFT code's in the work of separation, and in the energy within 4%, or 0.003 J/m² for a twin of 0.02.", "doubts": ["Its work of separation is an upper bound, as a larger repeat or a further search may find a weaker cut.", "Some of these results are doubtful; see the notes after them."], "geometry": {"relation": "The upper grain is the lower one turned by 180° about the boundary's normal.", "disorientation_deg": 28.1, "lower_grain's_directions": {"x": "[001]", "y": "[1-40]"}, "r²SCAN_lattice_constants_A": [5.386, 5.386, 5.386], "in_series": ["symmetric tilt about [001], at 28.1° (the tilt angle, which is 0° on (100))"]}, "boundary_energy_J_m2": {"r²SCAN": 1.1, "PBEsol": 1.102, "RPBE": 0.923}, "work_of_separation_J_m2": {"r²SCAN": 1.93, "PBEsol": 2.12, "RPBE": 1.41}, "agreement": "The methods agree on the sign of the boundary's energy, and span 16% of r²SCAN's value. The methods agree on the sign of the work of separation, and span 37% of r²SCAN's value.", "r²SCAN_form": {"about": "A bond joins unlike atoms within 2.92 Å, so any between like atoms go uncounted. An atom is disturbed if its nearest shells, of twelve or more atoms, lie, as a root mean square, over a tenth of the shortest bond from their places in either grain. A hole's radius is the distance from its middle to the nearest nucleus. Counts are for one boundary.", "excess_volume_A3_per_A2": 0.41, "repeat_in_coincidence_cells": 1, "repeat's_area_A2": 59.8, "the_boundary's_plane_is": "a mirror", "disturbed_atoms_per_nm2": 46.8, "net_bonds_missing_per_nm2": 8.4, "bonds_cut_in_separation_per_nm2": 20.1, "shortest_distances_A": {"bicrystal": {"Ni–Ni": 2.51, "Ni–Si": 2.23, "Si–Si": 2.27}, "bulk": {"Ni–Ni": 3.81, "Ni–Si": 2.33, "Si–Si": 2.69}}, "roomiest_hole's_radius_A": {"bicrystal": 2.57, "bulk": 2.33}}, "r²SCAN_sites": {"about": "The 12 most disturbed of the boundary's unlike sites, and then the bulk's.", "columns": ["element", "height_over_the_boundary_A", "in_each_repeat", "bonds", "shortest_bond_A", "mean_bond_A", "voronoi_volume_A3", "bader_charge_e"], "rows": [["Si", 0.0, 1, 3, 2.27, 2.35, 15.1, 0.14], ["Si", 0.0, 1, 4, 2.44, 2.52, 17.6, 0.3], ["Ni", 1.25, 2, 6, 2.23, 2.3, 13.4, -0.72], ["Ni", 0.0, 1, 8, 2.27, 2.33, 11.1, -0.98], ["Ni", 0.0, 1, 9, 2.4, 2.51, 13.3, -0.39], ["Si", 1.14, 2, 3, 2.26, 2.3, 14.8, 0.35], ["Ni", 2.02, 2, 7, 2.25, 2.32, 12.4, -0.91], ["Si", 1.14, 2, 3, 2.28, 2.32, 15.8, 0.32], ["Si", 2.03, 2, 4, 2.32, 2.42, 14.2, 0.33], ["Si", 2.84, 2, 4, 2.23, 2.31, 14.1, 0.6], ["Si", 1.42, 2, 4, 2.27, 2.36, 14.4, 0.44], ["Si", 1.93, 2, 4, 2.26, 2.42, 15.3, 0.36], ["Ni", "bulk", null, 8, 2.33, 2.33, 11.0, -0.98], ["Si", "bulk", null, 4, 2.33, 2.33, 14.0, 0.49]]}, "r²SCAN_other_forms": [{"repeat_in_coincidence_cells": 1, "boundary_energy_J_m2": 1.101, "excess_volume_A3_per_A2": 0.32}, {"repeat_in_coincidence_cells": 2, "boundary_energy_J_m2": 1.116, "excess_volume_A3_per_A2": 0.3}], "r²SCAN_structure": {"about": "The relaxed bicrystal, in Cartesian Å. One boundary lies at z = 12.82, and the other at about 0.", "cell": [[5.386, 0.0, 0.0], [-2.693, 11.104, 0.0], [0.0, 0.0, 25.641]], "atoms": ["Si -0.90 8.61 0.00", "Si 0.89 10.18 0.00", "Ni 2.71 1.43 0.00", "Ni 0.01 3.97 0.00", "Si -1.32 5.58 1.14", "Si 1.29 5.62 1.14", "Ni 2.75 9.79 1.25", "Si 1.39 2.86 1.42", "Si 4.00 2.88 1.43", "Si 1.41 0.36 1.93", "Ni -0.05 7.23 2.02", "Si 4.02 0.36 2.03", "Ni 2.67 4.51 2.58", "Si 1.38 8.84 2.80", "Si -1.36 8.88 2.84", "Ni -0.01 1.94 3.10", "Si 1.35 6.25 3.57", "Si -1.39 6.23 3.57", "Ni 0.02 10.55 3.76", "Si 4.06 3.56 4.14", "Si 1.31 3.56 4.14", "Ni 2.69 7.86 4.54", "Si 1.32 0.98 4.74", "Si 4.07 0.99 4.78", "Ni 0.00 5.23 5.14", "Si 1.33 9.52 5.39", "Si -1.32 9.52 5.40", "Ni 2.69 2.58 5.78", "Si -1.33 6.88 6.11", "Si 1.33 6.87 6.11", "Ni 0.00 0.00 6.41", "Si 1.36 4.23 6.71", "Si 4.02 4.23 6.71", "Ni 0.00 8.53 7.04", "Si 4.02 1.58 7.42", "Si 1.36 1.59 7.43", "Ni 2.70 5.88 7.68", "Si -1.38 10.11 8.05", "Si 1.37 10.12 8.08", "Ni 0.00 3.24 8.28", "Si 1.38 7.54 8.68", "Si -1.37 7.54 8.68", "Ni 2.67 0.55 9.06", "Si 4.08 4.87 9.25", "Si 1.34 4.85 9.25", "Ni 2.70 9.16 9.72", "Si 4.05 2.23 9.98", "Si 1.32 2.27 10.02", "Ni 0.02 6.59 10.24", "Si -1.33 10.75 10.79", "Ni 2.75 3.87 10.80", "Si 1.28 10.74 10.89", "Si -1.31 8.23 11.39", "Si 1.30 8.24 11.40", "Ni -0.05 1.31 11.57", "Si 4.01 5.52 11.68", "Si 1.40 5.48 11.68", "Si 3.60 2.49 12.82", "Si 1.80 0.93 12.82", "Ni -0.02 9.67 12.82", "Ni 2.68 7.14 12.82", "Si 4.01 5.52 13.96", "Si 1.40 5.48 13.96", "Ni -0.05 1.31 14.07", "Si 1.30 8.24 14.24", "Si -1.31 8.23 14.25", "Si 1.28 10.74 14.75", "Ni 2.75 3.87 14.84", "Si -1.33 10.75 14.85", "Ni 0.02 6.59 15.40", "Si 1.32 2.27 15.62", "Si 4.05 2.23 15.66", "Ni 2.70 9.16 15.92", "Si 1.34 4.85 16.39", "Si 4.08 4.87 16.40", "Ni 2.67 0.55 16.58", "Si -1.37 7.54 16.96", "Si 1.38 7.54 16.97", "Ni 0.00 3.24 17.36", "Si 1.37 10.12 17.57", "Si -1.38 10.11 17.60", "Ni 2.70 5.88 17.96", "Si 1.36 1.59 18.21", "Si 4.02 1.58 18.22", "Ni 0.00 8.53 18.60", "Si 4.02 4.23 18.93", "Si 1.36 4.23 18.93", "Ni 0.00 0.00 19.23", "Si 1.33 6.87 19.53", "Si -1.33 6.88 19.53", "Ni 2.69 2.58 19.86", "Si -1.32 9.52 20.25", "Si 1.33 9.52 20.25", "Ni 0.00 5.23 20.50", "Si 4.07 0.99 20.87", "Si 1.32 0.98 20.90", "Ni 2.69 7.86 21.10", "Si 1.31 3.56 21.50", "Si 4.06 3.56 21.50", "Ni 0.02 10.55 21.88", "Si -1.39 6.23 22.07", "Si 1.35 6.25 22.08", "Ni -0.01 1.94 22.54", "Si -1.36 8.88 22.80", "Si 1.38 8.84 22.84", "Ni 2.67 4.51 23.06", "Si 4.02 0.36 23.61", "Ni -0.05 7.23 23.62", "Si 1.41 0.36 23.71", "Si 4.00 2.88 24.21", "Si 1.39 2.86 24.22", "Ni 2.75 9.79 24.39", "Si -1.32 5.58 24.50", "Si 1.29 5.62 24.50"]}, "notes_on_the_results": {"doubts": ["Few or none of the search's random starts led straight to this form, so a lower one may well exist."]}, "run_times": ["search for the boundary's low forms, on the learned potential NEP89 (in LAMMPS) and the learned potential PET-MAD, 4 runs: 1,257 to 1,598 s each on 16 vCPUs (AMD EPYC).", "r²SCAN relaxation of the bulk, in our DFT code (3 atoms): 19 s on 16 vCPUs (AMD EPYC).", "r²SCAN relaxation of one form of the boundary, with single points of it and of the perfect crystal, in our DFT code, 3 runs (222 to 228 atoms): 517 to 555 s each on 32 vCPUs (AMD EPYC).", "r²SCAN relaxation of one form of the boundary, with single points of it and of the perfect crystal, in our DFT code, 3 runs (108 to 114 atoms): 453 to 692 s each on 16 vCPUs (AMD EPYC).", "r²SCAN single points of the bicrystal and the perfect crystal, in our DFT code, 3 runs (114 to 222 atoms): 765 to 1,149 s each on 32 vCPUs (AMD EPYC).", "search for the weakest cut, on the learned potential PET-MAD (114 atoms): 85 s on 16 vCPUs (Intel Xeon).", "r²SCAN relaxation and single point of the cleaved cell, in our DFT code (114 atoms): 833 s on 32 vCPUs (AMD EPYC).", "PBEsol relaxation of the bulk, in our DFT code (3 atoms): 17 s on 16 vCPUs (AMD EPYC).", "PBEsol single points of the bicrystal and the perfect crystal, in our DFT code (114 atoms): 948 s on 16 vCPUs (Intel Xeon).", "PBEsol single point of the cleaved cell, in our DFT code (114 atoms): 331 s on 32 vCPUs (AMD EPYC).", "RPBE relaxation of the bulk, in our DFT code (3 atoms): 24 s on 16 vCPUs (AMD EPYC).", "RPBE single points of the bicrystal and the perfect crystal, in our DFT code (114 atoms): 636 s on 16 vCPUs (AMD EPYC).", "RPBE single point of the cleaved cell, in our DFT code (114 atoms): 232 s on 32 vCPUs (AMD EPYC)."]}